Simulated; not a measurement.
{"formula": "GeNb2O6", "space_group": "R3m", "property": "band gap", "method": {"name": "HSE06, without phonons or spin–orbit coupling, but for the values that name the coupling", "program": "dft", "known_error": "In our tests on 25 oxides of early transition metals to which it gave 2 to 4 eV, HSE06 missed the measured gap, mostly an edge of absorption, by 0.4 eV on average, and was usually too wide."}, "notes": ["HSE06's band edges were sought on its k-mesh, at points where the ground state's bands lie at or near their edges, and where its own levels pointed to a narrower gap. So a place that symmetry doesn't fix is usually taken from those bands, and is only rough.", "Coordinates of k are in the reciprocal axes of the conventional cell."], "caution": "The crystal's structure or ground state is in some doubt; see the notes after the results.", "values": {"band_gap_eV": 2.99, "gap_type": "direct", "valence_top_at": "near k = (0.33, 0.34, 0.45)", "conduction_bottom_at": "near k = (0.33, 0.34, 0.45)", "least_direct_gap_eV": 2.99, "band_gap_with_spin_orbit_eV": 2.97}, "structure": {"cell": {"a": 10.513, "c": 11.497}, "sites": [["Ge", "3a", 0, 0, 0], ["Ge", "3a", 0, 0, 0.2375], ["Ge", "3a", 0, 0, 0.5761], ["Nb", "18c", 0.0156, 0.3389, 0.1217], ["O", "9b", 0.0839, 0.9161, 0.1143], ["O", "9b", 0.155, 0.845, 0.7712], ["O", "9b", 0.1826, 0.8174, 0.4978], ["O", "9b", 0.2366, 0.7634, 0.1602], ["O", "18c", 0.0503, 0.3803, 0.9675]], "relaxed_in": "r²SCAN", "starting_structure": "a guess, made by putting other elements into another crystal's structure, and relaxing or resizing it with learned potentials"}, "ground_state": {"method": "r²SCAN", "program": "dft", "energy_above_hull_meV_per_atom": 75, "band_gap_eV": 2.23, "magnetic_order": "none"}, "notes_on_the_results": {"notes": ["The conduction bands are as low at a point near k = (0.33, 0.33, 0), to within 0.01 eV.", "The gap with spin–orbit coupling is HSE06's, less the 0.02 eV that the coupling takes from the gap in r²SCAN on this structure.", "The remaining notes are on the crystal's structure and ground state.", "Another structure of this formula, one built by analogy with a form of SnNb₂O₆, in space group Cc, lies 57 meV per atom below the crystal."]}, "run_times": {"this_property": ["HSE06 single point with band energies (27 atoms, 32 k-points, bands at 3 k-points): 90 s on 16 vCPUs (AMD EPYC).", "r²SCAN+SOC single point with band energies (27 atoms, 32 k-points, with a search for the band edges over many further k-points): 78 s on 16 vCPUs (AMD EPYC).", "Together these used 45 vCPU-minutes.", "Of these, the runs added for a study of the band edges with spin–orbit coupling (methods run: r²SCAN+SOC) used 21 vCPU-minutes.", "A calculation may also rest on runs that weren't added for it."]}}